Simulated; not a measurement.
{"formula": "Sr3BiRhO6", "space_group": "R-3c", "property": "orbital make-up of the electronic states", "method": {"name": "r²SCAN, with Löwdin's projections of the states", "program": "our DFT code", "known_error": "In our tests on 61 crystals, our DFT code and VASP agreed within 0.05 eV on a centre and 1 point on a share nine times in ten, but another choice of orbitals often changes a share by 10 to 60% of itself, and typically moves a centre by 0.1 eV, or by 0.3 for an early metal's d and 0.7 for a metal's p."}, "notes": ["Our DFT code projects the states on free atoms' orbitals, made orthogonal by Löwdin's method, and our own script averages over energy, so counts and shares are approximate.", "A shell's centre is the mean energy of the middle 80% of its filled states, over all its element's atoms, and its marks are the means around their 10% and 90% points. Its count includes its share of the bonds, so a formally empty shell has one too.", "What a shell has below the lowest energy that is counted, as in the 2s bands of N, O and F, is left out, so its count can be short.", "Energies are from the valence-band top, and states are counted down to −12 eV, or −17 for Bi 6s. A shell may have gaps between its marks, so its centre is a mean and needn't be a level. Weight in a distant band can pull a mark far out, and the centre too.", "The shares of the highest filled and the lowest empty state are means over any states that are degenerate with them. Those within 0.3 eV can differ, since a flatter band nearby can outweigh that state.", "The rest of the states lies in shells that aren't named, such as most elements' outer s, or in no orbital, as between the atoms. Most metals' empty p shells aren't projected on, so their neighbours' counts and shares take in part of that weight.", "The empty d shell of Sr is projected on for the shares, and not for the counts.", "The d shell of Sr is wide enough to take in part of the neighbours' states, so its weight in the filled states can be too high.", "These states are calculated without spin–orbit coupling, which would split Bi 6p.", "The remaining notes are on the crystal's structure and ground state.", "With spin–orbit coupling a gap in r²SCAN is usually too narrow, so it needn't be nearer the real one than the gap without."], "structure": {"cell": {"a": 9.733, "c": 11.765}, "sites": [["Sr", "18e", 0.3684, 0, 0.25], ["Bi", "6a", 0, 0, 0.25], ["Rh", "6b", 0, 0, 0], ["O", "36f", 0.0241, 0.1824, 0.3946]], "relaxed_in": "r²SCAN", "starting_structure": "a guess, made by putting other elements into another crystal's structure, and relaxing or resizing it with learned potentials"}, "values": {"filled_shells": {"Bi 6s": {"electrons_per_atom": 1.8, "centre_eV": -9.31, "lower_mark_eV": -10.7, "upper_mark_eV": -1.4}, "Bi 6p": {"electrons_per_atom": 1.5, "centre_eV": -4.46, "lower_mark_eV": -5.7, "upper_mark_eV": -1.6}, "Rh 4d": {"electrons_per_atom": 7.3, "centre_eV": -2.69, "lower_mark_eV": -5.3, "upper_mark_eV": -0.4}, "O 2p": {"electrons_per_atom": 5.1, "centre_eV": -3.33, "lower_mark_eV": -5.2, "upper_mark_eV": -1.5}}, "shares_within_0.3_eV_of_the_valence_band_top_percent": {"O 2p": 54, "Rh 4d": 34, "Bi 6s": 7, "Sr 4d": 4, "the rest": 2}, "shares_within_0.3_eV_of_the_conduction_band_bottom_percent": {"Rh 4d": 32, "O 2p": 27, "Bi 6p": 18, "Sr 4d": 11, "the rest": 13}, "shares_of_the_highest_filled_state_percent": {"O 2p": 58, "Rh 4d": 30, "Bi 6s": 8, "Sr 4d": 2, "the rest": 2}, "shares_of_the_lowest_empty_state_percent": {"Rh 4d": 32, "O 2p": 26, "Bi 6p": 19, "Sr 4d": 8, "the rest": 15}}, "ground_state": {"method": "r²SCAN", "program": "our DFT code", "energy_above_hull_meV_per_atom": 0, "magnetic_order": "none"}, "notes_on_the_results": {"notes": ["The remaining notes are on the crystal's structure and ground state.", "Without spin–orbit coupling, a wide gap in r²SCAN of an oxide of Bi is typically within about 10% of the measured edge of absorption."]}, "run_times": {"this_property": ["Our DFT code, r²SCAN single point with density of states, 2 runs (22 atoms, 4×4×4 k-mesh, 8×8×8 k-mesh for the density of states): 20 to 25 s each on 16 vCPUs (AMD EPYC).", "Of these, the runs added for the analysis of the shells (methods run: r²SCAN) used 5.3 vCPU-minutes.", "Of these, the runs added for the analysis of the band edges (methods run: r²SCAN) used 6.7 vCPU-minutes.", "A calculation may also rest on runs that weren't added for it."]}}